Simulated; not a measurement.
{"material": "amorphous Al₆₀Si₄₀ oxynitride with 35% N", "family": "silicate, aluminate and oxynitride glasses", "design": {"Al": 60, "Mg": 0, "Sr": 0, "La": 0, "Y": 0, "Sc": 0, "Ta": 0, "Ti": 0, "nitrogen": 35}, "nominal_atomic_percent": {"Al": 24.52, "Si": 16.35, "O": 38.44, "N": 20.7}, "method": "One small cell of this glass, which a learned potential quenched from the melt. r²SCAN in the DFT code relaxed the atoms without spin, in a cell whose volume the potential had set, and HSE06 was run on the result. A gap lies between a cell's highest filled and lowest empty levels at Γ, so tail and defect states count. The formation energy is from the elements' crystals and O₂ and N₂ molecules, with no correction. The quench is many orders of magnitude faster than any real melt's, and the glass has no hydrogen or pores, so a deposited film may be denser or lighter. This composition may crystallise, unmix or lose nitrogen when it is really melted.", "check_against_measurements": "None of these values has been checked against measurements.", "atoms_in_the_cell": {"Al": 21, "N": 17, "O": 32, "Si": 13}, "shows_crystalline_order": false, "formation_energy_ev_per_atom": -2.293, "r2scan_gap_ev": 2.876, "hse06_gap_ev": 3.746, "relaxation": {"converged": true, "steps": 6, "energy_change_ev": -0.108, "largest_force_left_ev_per_angstrom": 0.023}, "structure_from_the_learned_potential": {"cubic_cell_side_angstrom": 9.896, "positions_angstrom": {"Al": [[3.583, 3.187, 5.125], [8.089, 1.712, 9.815], [0.286, 3.755, 1.088], [8.292, 4.696, 3.322], [8.772, 4.967, 9.153], [5.428, 4.749, 5.99], [6.993, 0.21, 5.144], [5.474, 7.79, 5.512], [8.089, 6.336, 6.221], [5.575, 3.344, 8.76], [0.966, 9.868, 4.701], [7.951, 9.119, 8.135], [2.769, 6.324, 5.532], [5.574, 0.267, 8.215], [1.861, 2.012, 2.414], [4.381, 6.506, 2.656], [3.527, 4.357, 0.461], [8.044, 3.635, 6.526], [2.924, 8.503, 3.387], [3.172, 8.494, 7.846], [0.008, 9.617, 0.709]], "N": [[1.974, 7.475, 6.897], [5.385, 4.672, 0.011], [6.718, 4.701, 2.421], [9.13, 0.42, 8.915], [4.064, 7.273, 4.367], [4.568, 9.036, 6.75], [3.683, 1.812, 6.443], [0.328, 9.728, 6.399], [5.27, 0.526, 4.408], [5.708, 7.158, 1.538], [7.811, 6.134, 0.212], [9.382, 3.365, 2.688], [0.597, 7.815, 0.596], [1.621, 0.605, 1.118], [5.256, 3.706, 4.553], [3.775, 0.561, 8.923], [9.502, 7.124, 5.387]], "O": [[8.619, 5.051, 7.45], [2.853, 7.281, 2.054], [8.919, 3.265, 9.694], [2.673, 5.779, 9.827], [8.82, 7.697, 7.623], [6.312, 9.867, 1.854], [5.152, 2.29, 2.207], [2.733, 2.523, 3.796], [6.408, 1.784, 9.153], [6.516, 8.927, 9.285], [7.027, 8.374, 4.996], [1.067, 8.382, 3.623], [3.844, 9.772, 2.09], [8.739, 1.069, 1.499], [9.254, 6.316, 2.777], [1.639, 5.874, 4.248], [2.006, 3.355, 1.176], [3.712, 3.192, 8.805], [0.177, 5.376, 0.467], [1.442, 1.833, 8.034], [6.989, 0.24, 6.999], [6.316, 3.674, 7.152], [3.017, 8.343, 9.673], [0.528, 1.139, 3.499], [2.745, 9.768, 4.7], [7.94, 1.301, 4.138], [4.083, 4.772, 2.289], [6.216, 6.319, 6.283], [8.071, 4.704, 5.085], [9.037, 2.275, 6.83], [3.58, 4.835, 6.104], [8.28, 8.378, 1.29]], "Si": [[3.042, 0.028, 0.515], [5.352, 3.804, 2.914], [4.058, 0.385, 5.588], [5.2, 0.743, 2.732], [3.063, 1.89, 8.031], [9.154, 6.844, 1.045], [0.328, 7.98, 6.664], [8.968, 1.763, 3.004], [0.047, 1.123, 7.519], [0.414, 6.874, 3.979], [6.637, 8.484, 1.055], [6.384, 5.624, 0.968], [2.132, 7.126, 0.567]]}}, "structure_relaxed_by_dft": {"cubic_cell_side_angstrom": 9.896, "positions_angstrom": {"Al": [[3.594, 3.189, 5.093], [8.075, 1.726, 9.808], [0.288, 3.764, 1.115], [8.272, 4.695, 3.325], [8.775, 4.979, 9.169], [5.441, 4.743, 5.968], [6.998, 0.184, 5.125], [5.476, 7.787, 5.482], [8.067, 6.335, 6.217], [5.577, 3.363, 8.736], [0.973, 9.875, 4.717], [7.968, 9.126, 8.143], [2.759, 6.312, 5.549], [5.588, 0.265, 8.196], [1.875, 1.987, 2.407], [4.384, 6.487, 2.662], [3.539, 4.351, 0.46], [8.058, 3.649, 6.527], [2.926, 8.477, 3.421], [3.168, 8.563, 7.835], [9.882, 9.616, 0.717]], "N": [[1.982, 7.505, 6.896], [5.384, 4.686, 9.88], [6.711, 4.73, 2.408], [9.131, 0.434, 8.923], [4.061, 7.243, 4.372], [4.585, 9.038, 6.733], [3.68, 1.818, 6.43], [0.327, 9.735, 6.412], [5.273, 0.511, 4.391], [5.69, 7.153, 1.527], [7.81, 6.166, 0.209], [9.373, 3.372, 2.714], [0.592, 7.81, 0.615], [1.604, 0.597, 1.095], [5.274, 3.678, 4.544], [3.752, 0.528, 8.886], [9.487, 7.128, 5.411]], "O": [[8.618, 5.063, 7.459], [2.856, 7.286, 2.066], [8.91, 3.275, 9.718], [2.671, 5.778, 9.846], [8.855, 7.713, 7.665], [6.301, 9.859, 1.845], [5.195, 2.293, 2.189], [2.742, 2.506, 3.782], [6.395, 1.786, 9.12], [6.532, 8.932, 9.28], [7.019, 8.361, 4.953], [1.077, 8.363, 3.668], [3.832, 9.81, 2.074], [8.722, 1.092, 1.505], [9.252, 6.312, 2.797], [1.618, 5.847, 4.277], [2.002, 3.331, 1.174], [3.72, 3.172, 8.793], [0.163, 5.377, 0.496], [1.446, 1.849, 8.036], [7.003, 0.216, 6.989], [6.327, 3.674, 7.133], [2.998, 8.335, 9.674], [0.529, 1.123, 3.487], [2.752, 9.77, 4.695], [7.947, 1.306, 4.159], [4.084, 4.753, 2.285], [6.2, 6.323, 6.28], [8.047, 4.72, 5.089], [9.046, 2.29, 6.844], [3.59, 4.821, 6.09], [8.28, 8.382, 1.316]], "Si": [[3.027, 0.01, 0.504], [5.372, 3.807, 2.909], [4.072, 0.391, 5.583], [5.193, 0.751, 2.717], [3.066, 1.889, 8.016], [9.153, 6.843, 1.07], [0.33, 7.981, 6.677], [8.972, 1.77, 3.017], [0.052, 1.135, 7.529], [0.405, 6.859, 4.007], [6.634, 8.468, 1.062], [6.385, 5.635, 0.944], [2.129, 7.118, 0.581]]}}, "run_times": ["a learned potential's quench at 7 K/ps in LAMMPS, 4 melts to a run, 4 runs (399 to 401 atoms): 3,792 to 5,922 s each on 4 vCPUs (AMD EPYC, Intel Xeon).", "a learned potential's quench of 6 small cells in LAMMPS (83 atoms): 231 s on 4 vCPUs (Intel Xeon).", "r²SCAN relaxation, 6 runs (81 to 83 atoms): 14 to 33 s each on 16 vCPUs (AMD EPYC, Intel Xeon).", "r²SCAN single point, 6 runs (81 to 83 atoms): 6 to 9 s each on 16 vCPUs (AMD EPYC, Intel Xeon).", "HSE06 single point, 6 runs (81 to 83 atoms): 11 to 21 s each on 16 vCPUs (AMD EPYC, Intel Xeon)."]}